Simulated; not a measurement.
{"formula": "RbAsSe3", "space_group": "P2_1", "property": "band gap", "method": {"name": "HSE06, without phonons or spin–orbit coupling, but for the values that name the coupling", "program": "dft", "known_error": "In our tests on 150 semiconductors to which it gave 1 to 4 eV, HSE06 missed the measured gap by 0.3 eV on average, and was up to about 1 eV too narrow in ionic ones."}, "notes": ["HSE06's band edges were sought on its k-mesh, at points where the ground state's bands lie at or near their edges, and where its own levels pointed to a narrower gap. So a place that symmetry doesn't fix is usually taken from those bands, and is only rough.", "In our tests on 16 gaps under 4 eV, HSE06 with the coupling was 0.2 eV narrower than measured on average, and it can be 1 eV narrower in an ionic crystal.", "Coordinates of k are in the reciprocal axes of the conventional cell."], "structure": {"cell": {"a": 4.975, "b": 7.738, "c": 8.202, "beta": 99.94}, "sites": [["Rb", "2a", 0.0611, 0, 0.1832], ["As", "2a", 0.2822, 0.0413, 0.7601], ["Se", "2a", 0.0868, 0.3908, 0.4253], ["Se", "2a", 0.4158, 0.6075, 0.4455], ["Se", "2a", 0.4869, 0.818, 0.9166]], "relaxed_in": "r²SCAN+rVV10", "starting_structure": "a guess, made by putting other elements into another crystal's structure, and relaxing or resizing it with learned potentials"}, "values": {"band_gap_eV": 1.93, "gap_type": "indirect, but nearly direct", "valence_top_at": "near k = (0.27, 0, −0.54)", "conduction_bottom_at": "near k = (0.3, 0, −0.47)", "least_direct_gap_eV": 1.95, "least_direct_gap_at": "near k = (0.29, 0, −0.51)", "band_gap_with_spin_orbit_eV": 1.84}, "ground_state": {"method": "r²SCAN+rVV10", "program": "dft", "energy_above_hull_meV_per_atom": 0, "band_gap_eV": 1.46, "magnetic_order": "none"}, "notes_on_the_results": {"notes": ["At their nearest, the two edges' k-points lie 0.07 Å⁻¹ apart.", "The gap with spin–orbit coupling is HSE06's, less the 0.09 eV that the coupling takes from the gap in r²SCAN on this structure."]}, "run_times": {"this_property": ["HSE06 single point with band energies (10 atoms, 54 k-points, bands at 9 k-points): 29 s on 16 vCPUs (AMD EPYC).", "r²SCAN single point, 2 runs (10 atoms): 21 s (36 k-points) and 41 s (144 k-points) on 4 vCPUs (Intel Xeon).", "r²SCAN single point with band energies (10 atoms, 36 k-points, bands at 92 k-points): 11 s on 16 vCPUs (AMD EPYC).", "r²SCAN single point with band energies (10 atoms, 36 k-points, bands at 19 k-points): 23 s on 4 vCPUs (Intel Xeon).", "r²SCAN+SOC single point with band energies (10 atoms, 36 k-points, with a search for the band edges over many further k-points): 79 s on 16 vCPUs (Intel Xeon).", "Together these used 37 vCPU-minutes.", "Of these, the runs added for a study of the band edges with spin–orbit coupling (methods run: r²SCAN, r²SCAN+SOC) used 30 vCPU-minutes.", "A calculation may also rest on runs that weren't added for it."]}}